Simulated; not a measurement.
{"reaction": "Ni(CH2CHCH2)Cp + SiCl(CH3)3 → NiCpCl + Si(CH2CHCH2)(CH3)3", "what": "Exchange of ligands in the gas: CH2CHCH2 on Ni changes places with Cl on the Si of SiCl(CH3)3.", "abbreviations": {"Cp": "cyclopentadienyl, C5H5", "CH2CHCH2": "allyl"}, "about": "One reaction of two uncharged molecules in the gas. The first is a precursor for atomic layer or chemical vapour deposition, a fragment of one or the product of its earlier exchanges, and the other a co-reactant, etchant, by-product or radical that it may meet. Such reactions run where doses overlap, and are only analogues of those on a surface. The reaction was listed by rule, so the same pair may react faster in another way, and its molecules may never have been made. Each is taken as a monomer, though some, such as BH3 and many of Al's, dimerise. Formulas show which atoms are joined, and no multiple bonds.", "method": {"program": "PySCF 2.15.1, in Gaussian basis sets with density fitting. Elements beyond Kr have scalar-relativistic core potentials, and lighter ones no relativity.", "search": "The learned potential OrbMol-v2 searched each molecule's shapes, conformers and spins. It sought the path from random guesses with the bonds half made, and by drawing the free molecules together, and followed each saddle down on both sides. Isomers of one complex are taken to interconvert freely.", "structures": "The lowest few forms of each molecule and the lowest path's saddles were relaxed in ωB97X-D3(BJ), in def2-TZVP with def2-SVP on C and H. So were that path's intermediates, and the reactants' complex and the deepest one where the potential binds them by over 34 kJ/mol, in one whole spin. That functional also gave the harmonic vibrations (by finite differences), the dipoles, the Mayer bond orders and the Hirshfeld charges, whose free atoms are spherical, spin-restricted Hartree–Fock ones.", "energies": "Single points on those structures in def2-TZVPD, with no counterpoise correction. ωB97M-V is the main method, and each molecule has the spin that is lowest in it. Open shells are unrestricted, and so is a singlet saddle, pair's complex or molecule with a partly filled d shell, where ωB97X-D3(BJ) finds that lower. Those states were tested for stability only in that functional, from which the others start. The d⁰ molecules of Cr, Ru and Os were tested too, unless a doubt says otherwise, but are taken as open shells only where all four functionals prefer that by 8 kJ/mol or more, since exact exchange favours it. Other singlet molecules are restricted and untested. r²SCAN has no exact exchange, and usually puts barriers too low. Spin–orbit coupling is left out, but for the levels of free O, OH and halogen atoms, which are from separate first-order PBE0 runs in our DFT code.", "CCSD(T)": "On restricted Hartree–Fock orbitals with a frozen core, in def2-TZVPP, plus MP2's change on going to def2-QZVPP. It isn't extrapolated to a complete basis. Transition metals' outer s and p shells, and the d shells of Ga to Br and In to I, are correlated in these valence bases with no counterpoise correction, which overbinds their saddles and complexes (by up to 26 kJ/mol, or 39%, in a few tests in MP2).", "thermal_terms": "Ideal gases at 1 bar, of rigid rotors with unscaled harmonic vibrations, each in one conformer. The entropy of modes under about 100 cm⁻¹ is damped by Grimme's formula. All the methods share these terms.", "rates": "Transition-state theory from the free reactants over each saddle, with Eckart's tunnelling. That is in series with their meeting, as hard spheres 5 Å across, and with the products' parting, by detailed balance with such a meeting (or for a single product, with its falling apart at kT/h). They're forward rates, in the limit of high pressure, with any complex in a steady state. An error of 10 kJ/mol changes one eightfold at 300 °C. The shared entropies' error can be tenfold too, and isn't in the spread."}, "known_errors": ["Against measurements on small molecules, ωB97M-V missed three of our five marks. Its reaction enthalpies are off by 7 kJ/mol on average (8%) in 27 cases with no transition metal, which passed, and by 20 (24%) in 14 with one, which missed. Its 16 rates of abstraction are off threefold on average, which passed. Its 12 other rates are off twentyfold, and their changes between like cases by 106%, which missed. The worst are its only two of transition metals: Ti(NMe2)4 with NH3 is ten million times too slow, for no known reason, and Fe(CO)4 with H2, which changes spin, 20,000 times too fast. Its 20 activation energies are off by 7 kJ/mol (42%), which missed. In that order CCSD(T), which lacks that Ti case, is off by 6%, 16%, elevenfold, eightfold and 21%. Four more cases have no calculated rate. Nearly all the rates are of silanes and germanes, and none is of Mo, W, Ru, Rh or Ir, nor of an exchange between centres, a silylation, an addition to an oxo or a transfer of O.", "In 47 random cases with a rate, most of them small, a separate search from other random starts gave one over ten times higher in 1 (2%), by 300,000 times, and over ten times lower in 2.", "DFT refines only the potential's lowest saddle for a stage, unless that fails. "], "molecules": {"Ni(CH2CHCH2)Cp": {"spin": "singlet", "reacting_bonds": ["Ni–C 1.94 Å, order 0.55; summed over that group's 3 donor atoms, 1.96"], "charges_e": ["Ni +0.10"], "dipole_D": 0.98, "symmetry_number": 1}, "SiCl(CH3)3": {"spin": "singlet", "reacting_bonds": ["Si–Cl 2.08 Å, order 1.09"], "charges_e": ["Si +0.39"], "dipole_D": 2.32, "symmetry_number": 3}, "NiCpCl": {"spin": "triplet", "reacting_bonds": ["Ni–Cl 2.10 Å, order 1.02"], "charges_e": ["Ni +0.26"], "dipole_D": 4.03, "symmetry_number": 5}, "Si(CH2CHCH2)(CH3)3": {"spin": "singlet", "reacting_bonds": ["Si–C 1.89 Å, order 1.03"], "charges_e": ["Si +0.39"], "dipole_D": 0.63, "symmetry_number": 1}}, "reaction_enthalpy_at_298_K_kJ_mol": {"ωB97M-V": 33.1, "PW6B95-D3(BJ)": 33.8, "PBE0-D3(BJ)": 31.4, "r²SCAN-D4": 75.0, "CCSD(T)": 89.1, "range": "57.7 kJ/mol, 110% of their mean size", "signs": "agree"}, "of_which_zero_point_kJ_mol": -3.0, "reaction_entropy_at_298_K_J_mol_K": 34.4, "ωB97M-V_reaction_free_energy_at_1_bar_kJ_mol": {"100 °C": 21.0, "200 °C": 18.7, "300 °C": 16.6, "400 °C": 14.6}, "paths": [{"whole_spin": "singlet", "tries": 208, "path": "The lowest found, which DFT didn't confirm whole, so it has no rate. A lower one may exist.", "stages": [{"saddle_between": "an intermediate that of the reacting bonds has only the old Ni–C and the new Ni–Cl and the products' complex, by descents in DFT", "imaginary_mode_cm-1": "107i", "enthalpy_over_the_free_reactants_at_298_K_kJ_mol": {"ωB97M-V": 140.6, "PW6B95-D3(BJ)": 141.1, "PBE0-D3(BJ)": 144.1, "r²SCAN-D4": 154.7, "range": "14.1 kJ/mol, 10% of their mean size", "signs": "agree"}, "of_which_zero_point_kJ_mol": 4.0, "entropy_at_298_K_J_mol_K": -179.3, "parting": ["Ni–C 2.06 Å, order 0.53; summed over that group's 3 donor atoms, 0.56", "Si–Cl 3.22 Å, order 0.05"], "forming": ["Ni–Cl 2.17 Å, order 0.86", "Si–C 2.18 Å, order 0.49"], "other_bonds_between_the_two": ["Ni–Si 2.38 Å, order 0.42"], "charge_on_the_first_reactants_atoms_e": 0.18, "structure_Å": "Ni 0.00 0.00 0.00; C 3.65 0.02 -2.28; H 4.08 0.70 -3.02; H 4.18 -0.93 -2.11; C 2.53 0.33 -1.62; H 2.03 1.28 -1.82; C 1.92 -0.53 -0.55; H 2.08 -0.03 0.42; H 2.50 -1.46 -0.43; C -1.22 -0.84 1.56; H -1.64 -1.84 1.49; C -1.78 0.34 1.06; H -2.73 0.45 0.54; C -0.88 1.45 1.39; H -1.05 2.49 1.12; C 0.23 0.93 2.04; H 1.11 1.48 2.37; C 0.09 -0.51 2.03; H 0.82 -1.22 2.43; C 0.88 -3.41 -0.03; H 0.52 -4.35 -0.47; H 1.96 -3.51 0.15; H 0.38 -3.30 0.95; Si 0.46 -2.00 -1.21; C 1.29 -2.28 -2.85; H 1.14 -1.42 -3.52; H 2.37 -2.47 -2.78; H 0.81 -3.16 -3.32; C -1.38 -2.21 -1.60; H -1.68 -1.51 -2.39; H -1.49 -3.24 -1.97; H -2.05 -2.08 -0.75; Cl -0.59 0.97 -1.85"}], "lowest_complexes_found": [{"what": "the products' complex", "enthalpy_over_the_free_reactants_at_298_K_kJ_mol": {"ωB97M-V": 8.4, "PW6B95-D3(BJ)": 13.6, "PBE0-D3(BJ)": 8.7, "r²SCAN-D4": 12.5, "range": "5.2 kJ/mol, 48% of their mean size", "signs": "agree"}, "entropy_at_298_K_J_mol_K": -177.0, "parting": ["Ni–C 2.03 Å, order 0.61; summed over that group's 3 donor atoms, 1.17", "Si–Cl 4.09 Å, order 0.00"], "forming": ["Ni–Cl 2.17 Å, order 0.85", "Si–C 1.89 Å, order 1.02"], "charge_on_the_first_reactants_atoms_e": 0.21}]}, {"whole_spin": "triplet", "tries": 208, "path": "The lowest found. A lower one may exist.", "stages": [{"saddle_between": "the reactants' complex and the products' complex, by descents on the potential, whose saddle is like this one", "imaginary_mode_cm-1": "148i", "enthalpy_over_the_free_reactants_at_298_K_kJ_mol": {"ωB97M-V": 142.4, "PW6B95-D3(BJ)": 133.1, "PBE0-D3(BJ)": 137.5, "r²SCAN-D4": 159.3, "range": "26.2 kJ/mol, 18% of their mean size", "signs": "agree"}, "of_which_zero_point_kJ_mol": 2.2, "entropy_at_298_K_J_mol_K": -169.8, "parting": ["Ni–C 2.13 Å, order 0.38; summed over that group's 3 donor atoms, 1.26", "Si–Cl 2.36 Å, order 0.58"], "forming": ["Ni–Cl 2.34 Å, order 0.52", "Si–C 2.58 Å, order 0.32"], "other_bonds_between_the_two": ["Ni–Si 2.71 Å, order 0.22"], "charge_on_the_first_reactants_atoms_e": 0.07, "spin_on_them": 1.94, "structure_Å": "Ni 0.00 0.00 0.00; C -2.13 0.21 0.22; H -2.64 -0.58 0.78; H -2.74 0.66 -0.56; C -1.43 1.17 1.07; H -1.36 2.20 0.69; C -0.71 0.86 2.19; H -0.78 -0.12 2.66; H -0.12 1.63 2.70; C 1.97 -0.42 -0.94; H 2.42 -1.41 -0.85; C 1.06 -0.01 -1.96; H 0.75 -0.60 -2.81; C 0.68 1.34 -1.68; H -0.01 1.94 -2.27; C 1.35 1.74 -0.50; H 1.25 2.71 -0.01; C 2.14 0.65 -0.03; H 2.76 0.65 0.86; C -2.22 -0.95 -2.52; H -2.34 -1.64 -3.37; H -1.58 -0.12 -2.83; H -3.22 -0.54 -2.28; Si -1.54 -1.96 -1.06; C -3.02 -2.89 -0.40; H -3.45 -3.45 -1.24; H -2.74 -3.61 0.39; H -3.81 -2.23 0.00; C -0.39 -3.19 -1.89; H -0.78 -3.46 -2.89; H -0.31 -4.10 -1.28; H 0.63 -2.80 -2.03; Cl -0.23 -2.16 0.89"}]}], "rates": {"whole_spin": "triplet", "caution": "The singlet path has no rate, and may lie lower, so the real rate may be far higher than the one given.", "°C": [100, 200, 300, 400], "log10_rate_constant_cm3_per_molecule_and_s": {"ωB97M-V": [-35.3, -30.9, -28.1, -26.0], "PW6B95-D3(BJ)": [-34.0, -29.9, -27.2, -25.3], "PBE0-D3(BJ)": [-34.6, -30.4, -27.6, -25.7], "r²SCAN-D4": [-37.6, -32.8, -29.6, -27.3], "range": [3.6, 2.9, 2.4, 2.0]}, "ωB97M-V_log10_chance_per_collision": [-25.7, -21.4, -18.6, -16.6], "ωB97M-V_limited_at_300_°C_by": "a saddle", "ωB97M-V_tunnelling_factor_at_the_highest_saddle": [1.0, 1.0, 1.0, 1.0]}, "doubts": ["The singlet path has no rate, and may lie lower, so the real rate may be far higher than the one given.", "Some of these results are doubtful; see the notes after them."], "notes_on_the_results": {"doubts": ["CCSD(T) is unsure for Ni(CH2CHCH2)Cp, whose T1 diagnostic is 0.048.", "On the potential the singlet saddle's descent towards the reactants stops in a strained form, about 126 kJ/mol over them. The way between the two wasn't sought, so the barrier may be higher.", "In DFT the singlet path stops at an intermediate, and the rest of the way wasn't followed, so a higher saddle may have been missed.", "The rate is the triplet path's, which the reactants in their lowest spins can reach only by a change of spin. That crossing wasn't calculated, and can make it far slower."]}, "run_times": ["search over shapes, conformers and spins, with the learned potential OrbMol-v2, 4 runs (12 to 21 atoms): 29 to 191 s each on 4 vCPUs (AMD EPYC, Intel Xeon).", "ωB97X-D3(BJ) relaxations and vibrations, and single points in four functionals, in PySCF, 4 runs (12 to 21 atoms): 279 to 1,217 s each on 8 vCPUs (AMD EPYC, Intel Xeon).", "search for a reaction's path, with the learned potential OrbMol-v2, 4 runs (33 atoms): 1,227 to 4,284 s each on 16 vCPUs (AMD EPYC, Intel Xeon).", "ωB97X-D3(BJ) saddle search and vibrations, and single points in four functionals, in PySCF, 2 runs (33 atoms): 10,723 to 12,064 s each on 16 vCPUs (AMD EPYC, Intel Xeon).", "ωB97X-D3(BJ) relaxation of a complex, its vibrations, and single points in four functionals, in PySCF (33 atoms): 16,811 s on 16 vCPUs (AMD EPYC).", "CCSD(T) in a triple-zeta basis, and MP2 in that and a quadruple-zeta one, in PySCF, 3 runs (12 to 21 atoms): 2,741 to 7,121 s each on 32 vCPUs (AMD EPYC).", "CCSD(T) in a triple-zeta basis, and MP2 in that and a quadruple-zeta one, in PySCF (14 atoms): 504 s on 16 vCPUs (AMD EPYC)."]}